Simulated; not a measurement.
{"formula": "KSrReH9", "space_group": "Pnma", "property": "orbital make-up of the electronic states", "method": {"name": "r²SCAN, with Löwdin's projections of the states", "program": "our DFT code", "known_error": "In our tests on 61 crystals, our DFT code and VASP agreed within 0.05 eV on a centre and 1 point on a share nine times in ten, but another choice of orbitals often changes a share by 10 to 60% of itself, and typically moves a centre by 0.1 eV, or by 0.3 for an early metal's d and 0.7 for a metal's p."}, "notes": ["Our DFT code projects the states on free atoms' orbitals, made orthogonal by Löwdin's method, and our own script averages over energy, so counts and shares are approximate.", "A shell's centre is the mean energy of the middle 80% of its filled states, over all its element's atoms, and its marks are the means around their 10% and 90% points. Its count includes its share of the bonds, so a formally empty shell has one too.", "Energies are from the Fermi level, and states are counted down to −12 eV, or −17 for K 3p. A shell may have gaps between its marks, so its centre is a mean and needn't be a level. Weight in a distant band can pull a mark far out, and the centre too.", "Densities of states are of both spins, and are converged to about 5%, except beside narrow peaks and in dips. Those at the Fermi level are averaged over about 0.1 eV, so beside a steep edge they take in its tail.", "The empty d shell of K isn't projected on, though those of Ca, Sr and Ba are. So the other atoms' figures take in part of that weight, and can read up to about a fifth higher than they would beside one of those three.", "The rest of the states lies in shells that aren't named, such as most elements' outer s, or in no orbital, as between the atoms. Most metals' empty p shells aren't projected on, so their neighbours' counts and shares take in part of that weight.", "The empty d shell of Sr is projected on for the shares, and not for the counts.", "The d shell of Sr is wide enough to take in part of the neighbours' states, so its weight at the Fermi level can be too high.", "These states are calculated without spin–orbit coupling, which would split Re 5d."], "structure": {"cell": {"a": 9.462, "b": 5.206, "c": 10.513}, "sites": [["K", "4c", 0.036, 0.25, 0.16], ["Sr", "4c", 0.127, 0.25, 0.573], ["Re", "4c", 0.2656, 0.25, 0.8672], ["H", "4c", 0.0915, 0.25, 0.842], ["H", "4c", 0.3625, 0.25, 0.0181], ["H", "4c", 0.3567, 0.25, 0.7283], ["H", "8d", 0.101, 0.5117, 0.3709], ["H", "8d", 0.1875, 0.0328, 0.9679], ["H", "8d", 0.215, -0.0021, 0.7754]], "relaxed_in": "r²SCAN", "starting_structure": "a guess, made by putting other elements into another crystal's structure, and relaxing or resizing it with learned potentials"}, "values": {"filled_shells": {"K 3p": {"electrons_per_atom": 6.0, "centre_eV": -16.09, "lower_mark_eV": -16.2, "upper_mark_eV": -16.0}, "Re 5d": {"electrons_per_atom": 6.1, "centre_eV": -6.16, "lower_mark_eV": -7.0, "upper_mark_eV": -4.0}, "H 1s": {"electrons_per_atom": 1.2, "centre_eV": -6.31, "lower_mark_eV": -8.8, "upper_mark_eV": -5.1}}, "states_at_the_fermi_level_per_eV_per_atom": 0.12, "mean_states_per_eV_per_atom_in_ranges_from_the_fermi_level": {"−1.5 to 0 eV": 0.056, "−0.3 to 0 eV": 0.13, "0 to 0.3 eV": 0.2, "0 to 1.5 eV": 0.19}, "shares_at_the_fermi_level_percent": {"Sr 4d": 36, "Re 5d": 34, "H 1s": 20, "the rest": 10}, "states_at_the_fermi_level_per_eV_per_atom_of_its_element": {"Sr 4d": 0.52, "Re 5d": 0.5, "H 1s": 0.033}}, "ground_state": {"method": "r²SCAN", "program": "our DFT code", "energy_above_hull_meV_per_atom": 59, "magnetic_order": "none"}, "notes_on_the_results": {"notes": ["Within 1.5 eV of the Fermi level the density of states, per eV and atom and averaged over about 0.1 eV, is highest (0.28) at +0.65 eV. Unaveraged, it is under 0.002, as in a gap or a very light band, from about −5.08 to −0.63 eV.", "The remaining notes are on the crystal's structure and ground state.", "The ground state's Fermi level lies about 0.6 eV above a gap of about 4.5 eV, with 4 electrons between them for every 48 atoms."]}, "run_times": {"this_property": ["Our DFT code, r²SCAN single point with density of states, 2 runs (48 atoms, 112 k-points, 637-point k-mesh for the density of states): 49 s to 2.0 min each on 16 vCPUs.", "Of these, the runs added for the analysis of the shells (methods run: r²SCAN) used 13 vCPU-minutes.", "Of these, the runs added for the analysis of the Fermi level (methods run: r²SCAN) used 33 vCPU-minutes.", "A calculation may also rest on runs that weren't added for it."]}}